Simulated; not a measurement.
{"material": "C2/c Lu₂SiO₅(11-1) on I4/mmm Ba₄As₂O(101)", "family": "junctions of semiconductors and insulators", "design": {"substrate": "Ba4As2O", "film": "Lu2SiO5", "fit": 1}, "method": "One abrupt interface between two stoichiometric slabs in vacuum, at 0 K, with the film strained to the substrate. Indices are on the axes of each space group's standard setting. Each crystal was relaxed beforehand in r²SCAN+rVV10 in VASP. The learned potential PET-MAD ranked its faces and endings, and with D3 chose the arrangement, and but for magnetic metals and some other magnets set the film's thinning and inner displacements and each slab's far face, which DFT holds as they are. r²SCAN+rVV10 in our DFT code (PAW, 480 eV, dipole correction) relaxed up to 6 Å on each side of the interface, and the same atoms of each slab alone, for up to three pairs of endings. The values are those of the pair with the highest work of separation less the cost of its two cuts, which is the potential's less what the bare slabs gain in DFT. Band edges are those of the unstrained bulk crystals in HSE06, plus any spin–orbit shift from r²SCAN in VASP, lined up by the atoms' potentials in each slab's middle, and followed to the interface along any field there.", "check_against_measurements": {"summary": "The valence offsets were compared with published measurements on 103 pairs, whatever face was measured, and the conduction offsets on 40, many of them derived from measured gaps. They were 0.91 and 0.93 eV off (root mean square). Half of the valence offsets were within 0.38 eV, but 19 missed by over 1 eV, and the worst by 3.9 eV. Sorted afterwards, those with a face that is said to be made neutral by a partly filled plane, or with a warning of a field, did no better than predicting no change, and those with a gap of over 6 eV were about 1.2 eV off. The work and the dipole are unchecked. About a fifth of the library was added after this comparison: most of its magnets, ordered alloys and semimetals, every crystal of over 24 atoms, and those with Pr, Nd or a noble gas.", "properties": {"valence offset": {"bar": "missed, with a mean error in a change of 0.92 eV, against a bar of 0.35 and 1.76 for predicting no change", "least_change_taken_as_resolved": "0.95 eV"}, "conduction offset": {"bar": "missed, with a mean error in a change of 0.70 eV, against a bar of 0.35 and 1.42 for predicting no change", "least_change_taken_as_resolved": "0.95 eV"}}}, "known_limit": "Where our DFT code holds a lanthanide's 4f shell in the core, it uses pslibrary's PAW files with an added f projector. That projector was set by agreement with VASP, so a repeat in VASP isn't wholly independent. Our DFT code often warns that a k-mesh, which is shifted off Γ, lacks the crystal's symmetry. For 107 bulk crystals with that warning, the HSE06 gaps were within 0.1 eV of VASP's. Its effect on the slabs is untested.", "warnings": ["The 4f electrons of Lu are held in the core, as for a trivalent atom, by pslibrary's PAW files with an added f projector that was set by agreement with VASP.", "Only those faces of Lu₂SiO₅ that have small cells were tried, so it may have one of lower energy.", "Nothing tests how far the two crystals would react in time, or whether this interface could be grown. Other faces, endings or oxygen contents can give very different values."], "caution": "Some of these results are doubtful; see the notes after them.", "substrate": {"formula": "Ba4As2O", "space_group": "I4/mmm", "lattice_lengths_A": [5.136, 5.136, 17.242], "face": "(101)", "cells_in_the_ending": 1, "outer_planes_before_relaxing": "Ba, As at 0.9 Å, Ba at 1.6 Å, As at 2.3 Å", "on_the_relaxed_bare_face": "each element's outermost atom lies at a depth of 0.0 Å for Ba, 0.8 Å for As and 3.3 Å for O", "hse06_gap_eV": 1.13, "r2scan_rvv10_gap_without_spin_orbit_coupling_eV": 0.94, "spin_orbit_coupling_included": true, "bare_ionisation_energy_eV": 2.66, "bare_electron_affinity_eV": 1.52}, "film": {"formula": "Lu2SiO5", "space_group": "C2/c", "lattice_lengths_A": [14.141, 6.564, 10.09], "face": "(11-1)", "cells_in_the_ending": 1, "outer_planes_before_relaxing": "LuO₂, LuSiO₃ at 0.9 Å, Lu₂O at 1.6 Å, O₂ at 2.0 Å (the cut goes through a plane of LuO₃, and leaves it partly filled, with LuO₂)", "on_the_relaxed_bare_face": "each element's outermost atom lies at a depth of 0.0 Å for O, 0.4 Å for Lu and 1.1 Å for Si", "note": "The lattice lengths are the unstrained crystal's, and the bare levels the strained film's.", "hse06_gap_eV": 6.52, "r2scan_rvv10_gap_without_spin_orbit_coupling_eV": 5.37, "spin_orbit_coupling_included": true, "bare_ionisation_energy_eV": 7.1, "bare_electron_affinity_eV": 0.59}, "fit": "2 cells of Lu₂SiO₅(11-1) on 3 of Ba₄As₂O(101), with [011] along [1-3-1], in 138.6 Å² and 361 atoms; the film is strained by −0.9% and −3.7% in the plane and +1.2% along its normal", "values": {"valence_offset_eV": -3.66, "conduction_offset_eV": 1.72, "work_of_separation_J_per_m2": 1.32, "shortest_distance_across_A": 2.44, "interface_dipole_eV": 0.79, "alignment": "straddling (type I), with the lower conduction edge in Ba₄As₂O and the higher valence edge in Ba₄As₂O"}, "standard_errors": {}, "definitions": {"valence_offset_eV": "The film's valence edge less the substrate's.", "conduction_offset_eV": "The film's conduction edge less the substrate's.", "work_of_separation_J_per_m2": "The energy to part the interface into two relaxed slabs, with the film still strained.", "shortest_distance_across_A": "The shortest distance between an atom of the substrate and one of the film.", "interface_dipole_eV": "How far joining raises the film's levels against the substrate's, from where a common vacuum level puts them."}, "search": ["the learned potential PET-MAD, with D3's dispersion, relaxed 32 placings of 2 pairs of endings, and has a work of separation of 1.34 J/m² for this one", "Ba₄As₂O ends, before relaxing and in one cell of its face, in Ba, As at 0.9 Å, Ba at 1.6 Å, As at 2.3 Å", "Lu₂SiO₅ ends, before relaxing and in one cell of its face, in LuO₂, LuSiO₃ at 0.9 Å, Lu₂O at 1.6 Å, O₂ at 2.0 Å (the cut goes through a plane of LuO₃, and leaves it partly filled, with LuO₂)"], "other_endings": ["in the same DFT with Ba₄As₂O ending in BaO, Ba at 0.9 Å, As at 1.8 Å, Ba at 2.5 Å, which ranks 0.31 J/m² behind: valence offset −4.83 eV, conduction offset +0.55 eV, dipole +0.15 eV and work of separation 1.00 J/m², with a bare ionisation energy of 2.12 eV for Ba₄As₂O and Lu–O nearest across (its joined cell's furthest atom, of Ba, moved 1.85 Å; less sure, for a rearranged joined cell and the start of a reaction or of mixing)"], "bonding": "shortest distance across 2.44 Å (O–Ba, the film's atom first); contacts within 1.17 times their covalent radii and 0.7 Å of both atoms' shortest: O–Ba 5.8 per nm² at 2.44–3.07 Å, Lu–As 3.6 per nm² at 2.75–3.20 Å, Si–Ba 0.7 per nm² at 3.26 Å", "structure": {"cell_A": [[-7.704, -8.995, 0.0], [7.704, -8.995, 0.0], [0.0, 0.0, 60.48]], "symbols": "Ba O Ba As Ba As Ba Ba O Ba As Ba As Ba Ba O Ba As Ba As Ba Ba O Ba As Ba As Ba Ba O Ba As Ba As Ba Ba O Ba As Ba As Ba Ba O Ba As Ba As Ba Ba O Ba As Ba As Ba Ba O Ba As Ba As Ba Ba O Ba As Ba As Ba Ba O Ba As Ba As Ba Ba O Ba As Ba As Ba Ba O Ba As Ba As Ba Ba O Ba As Ba As Ba Ba O Ba As Ba As Ba O O Lu O O Lu O Si O Lu Lu O O O Si O O Si O O O Lu Lu O Si O Lu O O Lu O O O O Lu O O Lu O Si O Lu Lu O O O Si O O Si O O O Lu Lu O Si O Lu O O Lu O O O O Lu O O Lu O Si O Lu Lu O O O Si O O Si O O O Lu Lu O Si O Lu O O Lu O O O O Lu O O Lu O Si O Lu Lu O O O Si O O Si O O O Lu Lu O Si O Lu O O Lu O O O O Lu O O Lu O Si O Lu Lu O O O Si O O Si O O O Lu Lu O Si O Lu O O Lu O O O O Lu O O Lu O Si O Lu Lu O O O Si O O Si O O O Lu Lu O Si O Lu O O Lu O O O O Lu O O Lu O Si O Lu Lu O O O Si O O Si O O O Lu Lu O Si O Lu O O Lu O O O O Lu O O Lu O Si O Lu Lu O O O Si O O Si O O O Lu Lu O Si O Lu O O Lu O O", "substrate_atoms": 105, "positions_from_the_learned_potential_A": [[-0.0, -2.0, 6.92], [5.13, -10.3, 7.11], [-0.01, -8.03, 8.16], [0.0, -4.77, 8.93], [5.14, -11.74, 9.27], [-0.01, -0.22, 9.99], [-2.57, -6.07, 11.06], [-0.0, -3.13, 11.85], [-2.57, -3.13, 11.85], [5.14, -9.23, 12.71], [0.0, -6.11, 13.64], [-2.57, -3.86, 14.31], [0.0, -1.62, 14.98], [-2.57, -7.49, 15.91], [0.0, -4.6, 16.77], [-2.57, -4.6, 16.77], [5.14, -10.7, 17.63], [0.0, -7.57, 18.56], [-2.57, -5.33, 19.23], [-0.0, -3.09, 19.9], [-2.57, -8.96, 20.83], [-0.0, -6.06, 21.69], [-2.57, -6.06, 21.69], [-2.57, -3.17, 22.56], [5.14, -9.04, 23.49], [-2.57, -6.8, 24.15], [-0.0, -4.55, 24.82], [0.06, -1.39, 25.67], [0.05, -7.63, 26.52], [-2.54, -7.37, 26.81], [-2.39, -4.72, 27.23], [5.14, -10.43, 28.11], [-2.14, -8.33, 29.34], [-0.03, -5.89, 29.55], [-0.19, -2.74, 30.02], [-2.57, -11.0, 6.92], [-5.14, -10.3, 7.11], [5.13, -8.03, 8.16], [-2.56, -13.76, 8.93], [-5.13, -11.74, 9.27], [-2.57, -9.22, 9.99], [2.57, -6.07, 11.06], [-2.57, -12.13, 11.85], [2.57, -3.13, 11.85], [-5.14, -9.23, 12.71], [5.14, -6.11, 13.64], [2.57, -3.86, 14.31], [-2.57, -10.62, 14.98], [2.57, -7.49, 15.91], [-2.57, -13.59, 16.77], [2.57, -4.6, 16.77], [-5.14, -10.7, 17.63], [5.14, -7.57, 18.56], [2.57, -5.33, 19.23], [-2.57, -12.08, 19.9], [2.57, -8.96, 20.83], [5.14, -6.06, 21.69], [2.57, -6.06, 21.69], [2.57, -3.17, 22.56], [-5.14, -9.04, 23.49], [2.57, -6.8, 24.15], [-2.57, -13.55, 24.82], [-2.71, -10.42, 25.8], [5.11, -7.51, 26.54], [2.57, -7.31, 26.83], [2.52, -4.65, 27.35], [-5.38, -10.43, 28.11], [2.61, -8.13, 29.3], [-2.69, -14.48, 29.26], [-3.56, -11.42, 30.67], [2.56, -11.0, 6.92], [-0.0, -10.3, 7.11], [-5.14, -8.03, 8.16], [2.57, -13.76, 8.93], [0.0, -11.74, 9.27], [2.56, -9.22, 9.99], [-0.0, -15.06, 11.06], [2.57, -12.13, 11.85], [-0.0, -12.13, 11.85], [0.0, -9.23, 12.71], [-5.14, -6.11, 13.64], [0.0, -12.86, 14.31], [2.57, -10.62, 14.98], [-0.0, -16.49, 15.91], [2.57, -13.59, 16.77], [0.0, -13.59, 16.77], [0.0, -10.7, 17.63], [-5.14, -7.57, 18.56], [-0.0, -14.33, 19.23], [2.57, -12.08, 19.9], [0.0, -17.95, 20.83], [-5.14, -6.06, 21.69], [-0.0, -15.06, 21.69], [-0.0, -12.16, 22.56], [0.0, -9.04, 23.49], [0.0, -15.79, 24.15], [2.57, -13.55, 24.82], [2.58, -10.49, 25.75], [-5.14, -7.38, 27.0], [-0.02, -16.19, 26.81], [-0.24, -13.5, 27.38], [0.21, -10.4, 28.11], [-0.28, -17.11, 29.24], [-4.95, -6.17, 30.24], [2.85, -11.94, 30.02], [-6.22, -9.15, 53.56], [-1.17, -4.76, 53.29], [-5.75, -11.12, 53.13], [-1.94, -7.3, 52.35], [0.52, -6.87, 52.71], [7.12, -9.01, 52.6], [-4.27, -12.61, 52.67], [-0.86, -6.08, 52.44], [0.13, -2.15, 52.23], [2.24, -7.84, 51.96], [-1.59, -3.35, 51.77], [-2.36, -10.21, 51.74], [-5.0, -10.23, 51.38], [3.17, -6.0, 51.4], [3.15, -4.4, 51.29], [-0.88, -5.47, 50.88], [-7.2, -8.81, 50.78], [-3.55, -9.83, 50.72], [-3.82, -8.27, 50.45], [-3.22, -13.13, 50.33], [1.83, -3.9, 50.47], [1.12, -1.9, 49.91], [4.95, -6.43, 49.97], [-0.71, -2.94, 49.71], [0.16, -17.19, 49.3], [-3.52, -10.48, 49.24], [0.29, -4.87, 49.14], [-1.41, -8.03, 49.09], [1.06, -6.88, 49.15], [-2.45, -12.21, 48.49], [-6.84, -9.3, 48.35], [-1.61, -5.2, 48.22], [3.97, -6.88, 48.0], [1.48, -2.76, 47.84], [-2.95, -8.91, 47.74], [1.28, -5.17, 47.11], [-3.95, -13.05, 47.15], [2.05, -7.18, 47.16], [5.91, -10.61, 47.07], [2.18, -3.86, 46.88], [-4.68, -9.06, 46.54], [-2.64, -14.67, 46.38], [-6.47, -10.17, 46.28], [0.46, -8.12, 46.0], [5.49, -7.99, 45.86], [-1.7, -3.77, 45.67], [-1.82, -2.18, 45.55], [1.9, -3.31, 45.36], [3.18, -6.51, 45.33], [-0.79, -7.63, 45.13], [-0.91, -6.04, 45.02], [-0.4, -1.82, 44.82], [-3.08, -10.69, 44.69], [-3.86, -8.64, 44.4], [0.02, -4.14, 44.3], [-5.64, -9.75, 44.15], [2.9, -5.96, 43.81], [-0.82, -8.2, 43.61], [-4.67, -11.63, 43.53], [1.34, -5.76, 43.53], [3.81, -4.65, 43.59], [0.33, -0.9, 42.94], [3.6, -7.05, 42.85], [1.11, -2.94, 42.69], [-0.96, -4.59, 42.47], [-3.45, -9.48, 42.3], [-0.18, -6.63, 42.2], [-3.65, -11.88, 41.58], [-1.18, -1.77, 41.62], [-2.88, -13.89, 41.63], [-6.72, -8.33, 41.54], [-2.75, -10.57, 41.34], [-1.91, -6.78, 41.0], [0.13, -3.39, 40.85], [4.01, -7.89, 40.75], [3.23, -5.84, 40.46], [0.56, -5.7, 40.33], [1.07, -1.49, 40.13], [-6.75, -8.9, 40.02], [-3.03, -10.02, 39.83], [-1.75, -4.23, 39.8], [1.98, -5.35, 39.6], [1.86, -3.76, 39.49], [-5.33, -8.54, 39.29], [-0.3, -17.4, 39.16], [-1.08, -6.36, 38.87], [-4.91, -10.86, 38.77], [4.83, -7.47, 38.62], [-2.03, -3.68, 38.28], [1.95, -5.91, 38.08], [5.81, -9.35, 37.99], [-3.6, -12.47, 38.0], [-1.12, -2.37, 38.05], [3.11, -7.61, 37.41], [-1.33, -4.77, 37.32], [-3.83, -9.69, 37.16], [1.77, -2.39, 36.91], [-0.71, -7.23, 36.76], [2.62, -4.38, 36.66], [6.76, -9.65, 35.95], [-6.18, -8.55, 36.16], [-0.18, -2.69, 36.08], [3.53, -6.2, 35.75], [-0.02, -17.32, 35.83], [0.81, -4.61, 35.47], [-4.89, -10.15, 35.3], [-1.05, -5.63, 35.21], [-1.72, -3.6, 34.76], [-4.42, -12.54, 34.77], [-3.83, -8.26, 34.84], [3.59, -6.77, 34.22], [-0.2, -7.69, 34.3], [0.97, -2.07, 34.26], [-3.04, -12.17, 33.96], [-3.31, -10.59, 33.75], [5.11, -6.43, 33.68], [2.41, -6.21, 33.22], [1.51, -4.23, 33.46], [-2.03, -8.85, 33.58], [-0.3, -5.24, 32.89], [1.01, -1.44, 32.74], [-3.06, -12.94, 32.55], [0.53, -7.2, 32.25], [-0.49, -1.17, 32.21], [-5.76, -9.14, 32.78], [-2.21, -5.64, 31.81], [1.68, -2.69, 31.89], [-1.57, -7.71, 31.82], [1.48, -9.15, 53.56], [-1.17, -13.76, 53.29], [1.95, -11.12, 53.13], [5.77, -7.3, 52.35], [0.52, -15.86, 52.71], [-0.58, -9.01, 52.6], [3.44, -12.61, 52.67], [-0.86, -15.07, 52.44], [0.13, -11.15, 52.23], [-5.47, -7.84, 51.96], [-1.59, -12.35, 51.77], [5.35, -10.21, 51.74], [2.71, -10.23, 51.38], [-4.53, -6.0, 51.4], [3.15, -13.39, 51.29], [-0.88, -14.46, 50.88], [0.5, -8.81, 50.78], [4.16, -9.83, 50.72], [3.88, -8.27, 50.45], [-3.22, -4.13, 50.33], [1.83, -12.89, 50.47], [1.12, -10.9, 49.91], [-2.75, -6.43, 49.97], [-0.71, -11.94, 49.71], [0.16, -8.2, 49.3], [4.19, -10.48, 49.24], [0.29, -13.86, 49.14], [6.3, -8.03, 49.09], [1.06, -15.87, 49.15], [-2.45, -3.21, 48.49], [0.87, -9.3, 48.35], [-1.61, -14.2, 48.22], [-3.73, -6.88, 48.0], [1.48, -11.76, 47.84], [4.75, -8.91, 47.74], [1.28, -14.16, 47.11], [3.75, -13.05, 47.15], [-5.66, -7.18, 47.16], [-1.79, -10.61, 47.07], [2.18, -12.85, 46.88], [3.02, -9.06, 46.54], [-2.64, -5.67, 46.38], [1.24, -10.17, 46.28], [0.46, -17.12, 46.0], [-2.22, -7.99, 45.86], [-1.7, -12.77, 45.67], [-1.82, -11.18, 45.55], [1.9, -12.3, 45.36], [-4.53, -6.51, 45.33], [-0.79, -16.63, 45.13], [-0.91, -15.04, 45.02], [-0.4, -10.82, 44.82], [4.63, -10.69, 44.69], [3.85, -8.64, 44.4], [0.02, -13.14, 44.3], [2.06, -9.75, 44.15], [-4.8, -5.96, 43.81], [6.88, -8.2, 43.61], [3.04, -11.63, 43.53], [1.34, -14.75, 43.53], [-3.89, -4.65, 43.59], [0.33, -9.89, 42.94], [-4.1, -7.05, 42.85], [1.11, -11.94, 42.69], [-0.96, -13.59, 42.47], [4.25, -9.48, 42.3], [-0.18, -15.62, 42.2], [4.05, -11.88, 41.58], [-1.18, -10.76, 41.62], [-2.88, -4.9, 41.63], [0.98, -8.33, 41.54], [4.96, -10.57, 41.34], [5.8, -6.78, 41.0], [0.13, -12.38, 40.85], [-3.69, -7.89, 40.75], [-4.47, -5.84, 40.46], [0.56, -14.7, 40.33], [1.07, -10.49, 40.13], [0.95, -8.9, 40.02], [4.68, -10.02, 39.83], [-1.75, -13.23, 39.8], [1.98, -14.34, 39.6], [1.86, -12.75, 39.49], [2.37, -8.54, 39.29], [-0.3, -8.41, 39.16], [-1.08, -15.36, 38.87], [2.79, -10.86, 38.77], [-2.87, -7.47, 38.62], [-2.03, -12.67, 38.28], [1.95, -14.91, 38.08], [-1.89, -9.35, 37.99], [4.11, -12.47, 38.0], [-1.12, -11.36, 38.05], [-4.6, -7.61, 37.41], [-1.33, -13.76, 37.32], [3.91, -9.63, 37.08], [1.8, -11.32, 36.89], [-0.76, -16.21, 36.74], [2.6, -13.33, 36.66], [-1.0, -9.58, 35.84], [1.55, -8.58, 36.12], [-0.14, -11.58, 36.03], [-3.85, -6.01, 36.07], [0.03, -8.3, 35.8], [0.81, -13.47, 35.45], [2.93, -10.15, 35.21], [-0.99, -14.61, 35.17], [-1.77, -12.55, 34.87], [3.36, -12.43, 34.72], [3.67, -8.36, 34.2], [-3.99, -6.68, 34.6], [-0.23, -16.75, 34.32], [1.06, -10.85, 34.11], [4.74, -12.12, 33.84], [4.69, -10.53, 33.78], [-2.63, -6.31, 33.81], [-5.27, -6.17, 33.79], [1.63, -13.13, 33.42], [5.81, -8.76, 33.25], [-0.08, -14.31, 33.0], [0.63, -10.47, 32.51], [-3.12, -3.76, 32.36], [1.05, -16.22, 32.5], [-0.97, -10.34, 32.47], [1.38, -9.14, 31.93], [-1.81, -14.58, 31.84], [1.19, -11.82, 31.8], [-0.97, -16.55, 31.67]], "relaxed_positions_A": [[-0.0, -2.0, 6.92], [5.13, -10.3, 7.11], [-0.01, -8.03, 8.16], [0.0, -4.77, 8.93], [5.14, -11.74, 9.27], [-0.01, -0.22, 9.99], [-2.57, -6.07, 11.06], [0.0, -3.13, 11.85], [-2.57, -3.13, 11.85], [5.14, -9.23, 12.71], [0.0, -6.11, 13.64], [-2.57, -3.86, 14.31], [0.0, -1.62, 14.98], [-2.57, -7.49, 15.91], [0.0, -4.6, 16.77], [-2.57, -4.6, 16.77], [5.14, -10.7, 17.63], [0.0, -7.57, 18.56], [-2.57, -5.33, 19.23], [0.0, -3.09, 19.9], [-2.57, -8.96, 20.83], [0.0, -6.06, 21.69], [-2.57, -6.06, 21.69], [-2.57, -3.17, 22.56], [5.14, -9.04, 23.49], [-2.57, -6.8, 24.15], [0.0, -4.55, 24.82], [0.05, -1.38, 25.65], [0.03, -7.66, 26.55], [-2.56, -7.37, 26.81], [-2.37, -4.72, 27.2], [5.08, -10.46, 28.2], [-2.18, -8.3, 29.36], [-0.0, -5.89, 29.57], [-0.19, -2.74, 30.05], [-2.57, -11.0, 6.92], [-5.14, -10.3, 7.11], [5.13, -8.03, 8.16], [-2.56, -13.76, 8.93], [-5.13, -11.74, 9.27], [-2.57, -9.22, 9.99], [2.57, -6.07, 11.06], [-2.57, -12.13, 11.85], [2.57, -3.13, 11.85], [-5.14, -9.23, 12.71], [5.14, -6.11, 13.64], [2.57, -3.86, 14.31], [-2.57, -10.62, 14.98], [2.57, -7.49, 15.91], [-2.57, -13.59, 16.77], [2.57, -4.6, 16.77], [-5.14, -10.7, 17.63], [5.14, -7.57, 18.56], [2.57, -5.33, 19.23], [-2.57, -12.08, 19.9], [2.57, -8.96, 20.83], [5.14, -6.06, 21.69], [2.57, -6.06, 21.69], [2.57, -3.17, 22.56], [-5.14, -9.04, 23.49], [2.57, -6.8, 24.15], [-2.57, -13.55, 24.82], [-2.73, -10.38, 25.79], [5.09, -7.59, 26.54], [2.55, -7.4, 26.82], [2.51, -4.68, 27.31], [-5.42, -10.47, 28.1], [2.61, -8.17, 29.32], [-2.75, -14.55, 29.29], [-3.58, -11.45, 30.59], [2.56, -11.0, 6.92], [-0.0, -10.3, 7.11], [-5.14, -8.03, 8.16], [2.57, -13.76, 8.93], [0.0, -11.74, 9.27], [2.56, -9.22, 9.99], [-0.0, -15.06, 11.06], [2.57, -12.13, 11.85], [0.0, -12.13, 11.85], [0.0, -9.23, 12.71], [-5.14, -6.11, 13.64], [0.0, -12.86, 14.31], [2.57, -10.62, 14.98], [0.0, -16.49, 15.91], [2.57, -13.59, 16.77], [0.0, -13.59, 16.77], [0.0, -10.7, 17.63], [-5.14, -7.57, 18.56], [0.0, -14.33, 19.23], [2.57, -12.08, 19.9], [0.0, -17.95, 20.83], [-5.14, -6.06, 21.69], [0.0, -15.06, 21.69], [0.0, -12.16, 22.56], [0.0, -9.04, 23.49], [0.0, -15.79, 24.15], [2.57, -13.55, 24.82], [2.53, -10.46, 25.73], [-5.16, -7.4, 26.98], [-0.05, -16.23, 26.81], [-0.36, -13.55, 27.3], [0.12, -10.46, 28.14], [-0.3, -17.13, 29.26], [-4.91, -6.28, 30.25], [2.64, -12.06, 29.83], [-6.19, -9.16, 53.5], [-1.14, -4.77, 53.23], [-5.73, -11.12, 53.07], [-1.91, -7.31, 52.29], [0.55, -6.87, 52.65], [7.15, -9.01, 52.54], [-4.24, -12.62, 52.61], [-0.83, -6.08, 52.37], [0.16, -2.16, 52.17], [2.27, -7.85, 51.89], [-1.56, -3.36, 51.71], [-2.33, -10.22, 51.68], [-4.97, -10.24, 51.31], [3.2, -6.0, 51.33], [3.18, -4.41, 51.22], [-0.85, -5.48, 50.82], [-7.17, -8.82, 50.72], [-3.52, -9.84, 50.66], [-3.79, -8.28, 50.39], [-3.19, -13.14, 50.27], [1.86, -3.9, 50.41], [1.14, -1.91, 49.84], [4.98, -6.44, 49.91], [-0.69, -2.95, 49.65], [0.19, -17.2, 49.24], [-3.49, -10.49, 49.17], [0.32, -4.88, 49.07], [-1.38, -8.04, 49.03], [1.09, -6.88, 49.08], [-2.42, -12.22, 48.42], [-6.81, -9.31, 48.28], [-1.58, -5.21, 48.15], [4.0, -6.88, 47.93], [1.51, -2.77, 47.77], [-2.92, -8.92, 47.67], [1.31, -5.17, 47.05], [-3.93, -13.05, 47.09], [2.07, -7.19, 47.1], [5.94, -10.62, 47.01], [2.21, -3.86, 46.81], [-4.65, -9.07, 46.47], [-2.61, -14.67, 46.32], [-6.44, -10.18, 46.22], [0.48, -8.13, 45.93], [5.51, -7.99, 45.8], [-1.67, -3.78, 45.6], [-1.8, -2.19, 45.49], [1.93, -3.31, 45.3], [3.2, -6.52, 45.27], [-0.77, -7.64, 45.07], [-0.89, -6.05, 44.96], [-0.37, -1.83, 44.76], [-3.05, -10.7, 44.63], [-3.83, -8.65, 44.34], [0.05, -4.15, 44.24], [-5.61, -9.76, 44.09], [2.93, -5.97, 43.75], [-0.8, -8.2, 43.55], [-4.64, -11.64, 43.46], [1.36, -5.77, 43.47], [3.84, -4.66, 43.52], [0.36, -0.91, 42.88], [3.63, -7.06, 42.79], [1.14, -2.95, 42.62], [-0.93, -4.6, 42.4], [-3.42, -9.48, 42.24], [-0.15, -6.64, 42.14], [-3.62, -11.89, 41.52], [-1.15, -1.78, 41.55], [-2.86, -13.9, 41.57], [-6.69, -8.34, 41.48], [-2.72, -10.58, 41.28], [-1.88, -6.79, 40.94], [0.16, -3.4, 40.78], [4.04, -7.89, 40.69], [3.26, -5.85, 40.4], [0.58, -5.71, 40.27], [1.1, -1.5, 40.07], [-6.73, -8.9, 39.96], [-3.0, -10.03, 39.76], [-1.73, -4.24, 39.73], [2.01, -5.36, 39.53], [1.89, -3.77, 39.42], [-5.3, -8.54, 39.22], [-0.28, -17.41, 39.09], [-1.06, -6.37, 38.8], [-4.88, -10.86, 38.71], [4.86, -7.47, 38.55], [-2.0, -3.68, 38.22], [1.98, -5.92, 38.01], [5.84, -9.36, 37.93], [-3.57, -12.48, 37.94], [-1.09, -2.37, 37.99], [3.14, -7.62, 37.35], [-1.3, -4.77, 37.25], [-3.81, -9.69, 37.13], [1.81, -2.39, 36.88], [-0.65, -7.2, 36.74], [2.64, -4.37, 36.61], [6.81, -9.65, 35.93], [-6.15, -8.55, 36.14], [-0.13, -2.69, 36.05], [3.57, -6.18, 35.76], [0.02, -17.31, 35.81], [0.85, -4.59, 35.44], [-4.86, -10.13, 35.26], [-0.99, -5.61, 35.16], [-1.68, -3.6, 34.78], [-4.38, -12.54, 34.74], [-3.79, -8.24, 34.86], [3.64, -6.74, 34.22], [-0.17, -7.67, 34.28], [1.01, -2.09, 34.29], [-2.98, -12.15, 33.95], [-3.25, -10.56, 33.79], [5.16, -6.39, 33.69], [2.44, -6.2, 33.25], [1.56, -4.22, 33.45], [-1.98, -8.82, 33.59], [-0.26, -5.24, 32.92], [1.02, -1.43, 32.78], [-2.97, -12.91, 32.53], [0.55, -7.16, 32.24], [-0.48, -1.16, 32.27], [-5.76, -9.12, 32.9], [-2.18, -5.64, 31.81], [1.7, -2.66, 31.92], [-1.53, -7.69, 31.85], [1.51, -9.16, 53.5], [-1.14, -13.76, 53.23], [1.98, -11.12, 53.07], [5.79, -7.31, 52.29], [0.55, -15.87, 52.65], [-0.55, -9.01, 52.54], [3.46, -12.62, 52.61], [-0.83, -15.08, 52.37], [0.16, -11.15, 52.17], [-5.44, -7.85, 51.89], [-1.56, -12.35, 51.71], [5.38, -10.22, 51.68], [2.74, -10.24, 51.31], [-4.51, -6.0, 51.33], [3.18, -13.4, 51.22], [-0.85, -14.47, 50.82], [0.53, -8.82, 50.72], [4.18, -9.84, 50.66], [3.91, -8.28, 50.39], [-3.19, -4.14, 50.27], [1.86, -12.9, 50.41], [1.14, -10.9, 49.84], [-2.72, -6.44, 49.91], [-0.69, -11.95, 49.65], [0.19, -8.2, 49.24], [4.22, -10.49, 49.17], [0.32, -13.87, 49.07], [6.32, -8.04, 49.03], [1.09, -15.88, 49.08], [-2.42, -3.22, 48.42], [0.9, -9.31, 48.28], [-1.58, -14.21, 48.15], [-3.71, -6.88, 47.93], [1.51, -11.77, 47.77], [4.78, -8.92, 47.67], [1.31, -14.17, 47.05], [3.78, -13.05, 47.09], [-5.63, -7.19, 47.1], [-1.76, -10.62, 47.01], [2.21, -12.86, 46.81], [3.05, -9.07, 46.47], [-2.61, -5.68, 46.32], [1.27, -10.18, 46.22], [0.48, -17.13, 45.93], [-2.19, -7.99, 45.8], [-1.67, -12.78, 45.6], [-1.8, -11.19, 45.49], [1.93, -12.31, 45.3], [-4.5, -6.52, 45.27], [-0.77, -16.63, 45.07], [-0.89, -15.04, 44.96], [-0.37, -10.83, 44.76], [4.66, -10.7, 44.63], [3.88, -8.65, 44.34], [0.05, -13.15, 44.24], [2.09, -9.76, 44.09], [-4.78, -5.97, 43.75], [6.91, -8.2, 43.55], [3.06, -11.64, 43.46], [1.36, -14.76, 43.47], [-3.87, -4.66, 43.52], [0.36, -9.9, 42.88], [-4.07, -7.06, 42.79], [1.14, -11.94, 42.62], [-0.93, -13.6, 42.4], [4.28, -9.48, 42.24], [-0.15, -15.63, 42.14], [4.08, -11.89, 41.52], [-1.15, -10.77, 41.55], [-2.86, -4.91, 41.57], [1.01, -8.34, 41.48], [4.99, -10.58, 41.28], [5.83, -6.79, 40.94], [0.16, -12.39, 40.78], [-3.67, -7.89, 40.69], [-4.45, -5.85, 40.4], [0.58, -14.71, 40.27], [1.1, -10.49, 40.07], [0.98, -8.9, 39.96], [4.71, -10.03, 39.76], [-1.73, -13.23, 39.73], [2.01, -14.35, 39.53], [1.89, -12.76, 39.42], [2.4, -8.54, 39.22], [-0.28, -8.42, 39.09], [-1.06, -15.36, 38.8], [2.82, -10.86, 38.71], [-2.84, -7.47, 38.55], [-2.0, -12.68, 38.22], [1.98, -14.92, 38.01], [-1.87, -9.36, 37.93], [4.14, -12.48, 37.94], [-1.09, -11.37, 37.99], [-4.57, -7.62, 37.35], [-1.3, -13.77, 37.25], [3.93, -9.63, 37.07], [1.83, -11.31, 36.88], [-0.72, -16.19, 36.72], [2.62, -13.31, 36.64], [-0.94, -9.57, 35.84], [1.61, -8.57, 36.09], [-0.08, -11.57, 35.98], [-3.86, -5.99, 36.06], [0.08, -8.28, 35.78], [0.85, -13.45, 35.43], [2.98, -10.14, 35.2], [-0.93, -14.58, 35.14], [-1.71, -12.54, 34.86], [3.39, -12.41, 34.76], [3.76, -8.34, 34.24], [-3.95, -6.66, 34.59], [-0.2, -16.72, 34.31], [1.14, -10.84, 34.15], [4.78, -12.12, 33.87], [4.73, -10.52, 33.78], [-2.58, -6.31, 33.82], [-5.24, -6.16, 33.78], [1.7, -13.11, 33.44], [5.85, -8.74, 33.27], [-0.01, -14.29, 33.02], [0.71, -10.43, 32.56], [-3.13, -3.83, 32.43], [1.09, -16.19, 32.5], [-0.89, -10.3, 32.57], [1.44, -9.09, 32.01], [-1.74, -14.55, 31.85], [1.28, -11.77, 31.84], [-0.93, -16.53, 31.71]], "largest_force_eV_per_A": 0.021}, "notes_on_the_results": {"warnings": ["The slab of Ba₄As₂O carries a field, by which its levels are put 0.15 eV lower at the interface than in its middle. The values are less sure for that.", "Lu₂SiO₅'s bare levels, and so the dipole, are those of its partly filled plane, and may be far from a real surface's. So may the line-up, where the crystals hardly bond."]}, "run_times": ["structure search with the learned potential PET-MAD and D3 (361 atoms): 1,062 s on 16 vCPUs (Intel Xeon).", "r²SCAN+rVV10 potentials and edges of a bulk crystal in our DFT code (7 atoms): 6 s on 16 vCPUs (AMD EPYC).", "HSE06 band edges of a bulk crystal in our DFT code (7 atoms): 10 s on 16 vCPUs (AMD EPYC).", "r²SCAN+rVV10 potentials and edges of a bulk crystal in our DFT code (32 atoms): 26 s on 16 vCPUs (AMD EPYC).", "HSE06 band edges of a bulk crystal in our DFT code (32 atoms): 62 s on 60 vCPUs (AMD EPYC).", "r²SCAN+rVV10 relaxation of a slab in our DFT code, 5 runs (361 atoms): 6,766 to 15,177 s each on 60 vCPUs (Intel Xeon).", "r²SCAN+rVV10 single point of a slab in our DFT code, 2 runs (361 atoms): 2,611 to 3,184 s each on 60 vCPUs (Intel Xeon).", "r²SCAN+rVV10 relaxation of a slab in our DFT code, 2 runs (105 atoms): 228 to 351 s each on 16 vCPUs (Intel Xeon).", "r²SCAN+rVV10 single point of a slab in our DFT code, 2 runs (105 atoms): 105 to 129 s each on 16 vCPUs (Intel Xeon).", "r²SCAN+rVV10 relaxation of a slab in our DFT code (256 atoms): 2,688 s on 16 vCPUs (AMD EPYC).", "r²SCAN+rVV10 single point of a slab in our DFT code (256 atoms): 984 s on 16 vCPUs (Intel Xeon)."]}